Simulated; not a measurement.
{"material": "Pmn2₁ Ag₃PSe₄(010) on Pmn2₁ Cu₂HgSiSe₄(010)", "family": "junctions of semiconductors and insulators", "design": {"substrate": "Cu2HgSiSe4", "film": "Ag3PSe4", "fit": 1}, "method": "One abrupt interface between two stoichiometric slabs in vacuum, at 0 K, with the film strained to the substrate. Indices are on the axes of each space group's standard setting. Each crystal was relaxed beforehand in r²SCAN+rVV10 in VASP. The learned potential PET-MAD ranked its faces and endings, and with D3 chose the arrangement, and but for magnetic metals and some other magnets set the film's thinning and inner displacements and each slab's far face, which DFT holds as they are. r²SCAN+rVV10 in our DFT code (PAW, 480 eV, dipole correction) relaxed up to 6 Å on each side of the interface, and the same atoms of each slab alone, for up to three pairs of endings. The values are those of the pair with the highest work of separation less the cost of its two cuts, which is the potential's less what the bare slabs gain in DFT. Band edges are those of the unstrained bulk crystals in HSE06, plus any spin–orbit shift from r²SCAN in VASP, lined up by the atoms' potentials in each slab's middle, and followed to the interface along any field there.", "check_against_measurements": {"summary": "The valence offsets were compared with published measurements on 103 pairs, whatever face was measured, and the conduction offsets on 40, many of them derived from measured gaps. They were 0.91 and 0.93 eV off (root mean square). Half of the valence offsets were within 0.38 eV, but 19 missed by over 1 eV, and the worst by 3.9 eV. Sorted afterwards, those with a face that is said to be made neutral by a partly filled plane, or with a warning of a field, did no better than predicting no change, and those with a gap of over 6 eV were about 1.2 eV off. The work and the dipole are unchecked. About a fifth of the library was added after this comparison: most of its magnets, ordered alloys and semimetals, every crystal of over 24 atoms, and those with Pr, Nd or a noble gas.", "properties": {"valence offset": {"bar": "missed, with a mean error in a change of 0.92 eV, against a bar of 0.35 and 1.76 for predicting no change", "least_change_taken_as_resolved": "0.95 eV"}, "conduction offset": {"bar": "missed, with a mean error in a change of 0.70 eV, against a bar of 0.35 and 1.42 for predicting no change", "least_change_taken_as_resolved": "0.95 eV"}}}, "warnings": ["Spin–orbit coupling may close or invert Cu₂HgSiSe₄'s gap, which these edges don't allow for, so they may be out by a few tenths of an eV.", "Nothing tests how far the two crystals would react in time, or whether this interface could be grown. Other faces, endings or oxygen contents can give very different values."], "caution": "Some of these results are doubtful; see the notes after them.", "substrate": {"formula": "Cu2HgSiSe4", "space_group": "Pmn2_1", "lattice_lengths_A": [8.003, 6.772, 6.574], "face": "(010)", "cells_in_the_ending": 1, "outer_planes_before_relaxing": "Cu₂Se₂, SiSe at 1.0 Å, HgSe at 1.3 Å", "on_the_relaxed_bare_face": "each element's outermost atom lies at a depth of 0.0 Å for Se, 0.9 Å for Cu, 1.2 Å for Si and 1.3 Å for Hg", "hse06_gap_eV": 1.04, "r2scan_rvv10_gap_without_spin_orbit_coupling_eV": 0.31, "spin_orbit_coupling_included": true, "bare_ionisation_energy_eV": 5.53, "bare_electron_affinity_eV": 4.49}, "film": {"formula": "Ag3PSe4", "space_group": "Pmn2_1", "lattice_lengths_A": [7.972, 7.166, 6.817], "face": "(010)", "cells_in_the_ending": 1, "outer_planes_before_relaxing": "Se₂, Ag₂ at 0.3 Å, PSe at 1.1 Å, Ag at 1.4 Å", "on_the_relaxed_bare_face": "each element's outermost atom lies at a depth of 0.0 Å for Se, 1.1 Å for Ag and 1.2 Å for P", "note": "The lattice lengths are the unstrained crystal's, and the bare levels the strained film's.", "hse06_gap_eV": 1.33, "r2scan_rvv10_gap_without_spin_orbit_coupling_eV": 0.7, "spin_orbit_coupling_included": true, "bare_ionisation_energy_eV": 5.78, "bare_electron_affinity_eV": 4.45}, "fit": "1 cell of Ag₃PSe₄(010) on 1 of Cu₂HgSiSe₄(010), with [001] along [001], in 52.6 Å² and 128 atoms; the film is strained by +0.4% and −3.6% in the plane and +1.8% along its normal", "values": {"valence_offset_eV": -0.1, "conduction_offset_eV": 0.19, "work_of_separation_J_per_m2": 0.6, "shortest_distance_across_A": 2.42, "interface_dipole_eV": 0.15, "alignment": "between types I and II, as the two valence edges are nearly level"}, "standard_errors": {}, "definitions": {"valence_offset_eV": "The film's valence edge less the substrate's.", "conduction_offset_eV": "The film's conduction edge less the substrate's.", "work_of_separation_J_per_m2": "The energy to part the interface into two relaxed slabs, with the film still strained.", "shortest_distance_across_A": "The shortest distance between an atom of the substrate and one of the film.", "interface_dipole_eV": "How far joining raises the film's levels against the substrate's, from where a common vacuum level puts them."}, "search": ["the learned potential PET-MAD, with D3's dispersion, relaxed 32 placings, and has a work of separation of 0.59 J/m² for this one", "Cu₂HgSiSe₄ ends, before relaxing and in one cell of its face, in Cu₂Se₂, SiSe at 1.0 Å, HgSe at 1.3 Å", "Ag₃PSe₄ ends, before relaxing and in one cell of its face, in Se₂, Ag₂ at 0.3 Å, PSe at 1.1 Å, Ag at 1.4 Å"], "other_endings": [], "bonding": "shortest distance across 2.42 Å (Se–Cu, the film's atom first); contacts within 1.17 times their covalent radii and 0.7 Å of both atoms' shortest: Se–Cu 3.8 per nm² at 2.42 Å, Ag–Se 3.8 per nm² at 2.73–2.74 Å", "structure": {"cell_A": [[6.574, 0.0, 0.0], [0.0, 8.003, 0.0], [0.0, 0.0, 69.12]], "symbols": "Se Se Cu Cu Se Si Hg Se Se Hg Si Se Cu Cu Se Se Se Se Cu Cu Se Si Hg Se Se Hg Si Se Cu Cu Se Se Se Se Cu Cu Se Si Hg Se Se Hg Si Se Cu Cu Se Se Se Se Cu Cu Se Si Hg Se Se Hg Si Se Cu Cu Se Se Se Se Ag Ag Se P Ag Se Se Ag P Se Ag Ag Se Se Se Se Ag Ag Se P Ag Se Se Ag P Se Ag Ag Se Se Se Se Ag Ag Se P Ag Se Se Ag P Se Ag Ag Se Se Se Se Ag Ag Se P Ag Se Se Ag P Se Ag Ag Se Se", "substrate_atoms": 64, "positions_from_the_learned_potential_A": [[0.91, 2.2, 7.42], [0.91, 5.8, 7.43], [3.06, 2.07, 8.3], [3.06, 5.92, 8.29], [4.38, 4.0, 8.15], [0.09, 4.0, 8.56], [0.13, 0.01, 8.72], [3.99, 8.0, 8.86], [0.62, 4.0, 10.81], [3.29, 4.0, 10.69], [3.33, 8.0, 11.05], [1.05, 8.0, 11.24], [0.01, 2.01, 11.99], [0.01, 5.99, 11.99], [4.2, 1.81, 12.12], [4.2, 6.19, 12.12], [0.91, 2.19, 14.23], [0.91, 5.82, 14.23], [3.29, 1.99, 14.37], [3.29, 6.01, 14.37], [4.33, 4.0, 15.14], [0.05, 4.0, 15.35], [6.56, 0.0, 15.54], [3.91, 0.0, 15.55], [0.62, 4.0, 17.58], [3.28, 4.0, 17.59], [3.34, 0.0, 17.78], [1.05, 0.0, 17.99], [0.01, 2.01, 18.76], [0.01, 5.99, 18.76], [4.2, 1.81, 18.89], [4.2, 6.19, 18.89], [0.91, 2.19, 21.01], [0.91, 5.82, 21.01], [3.29, 1.99, 21.14], [3.29, 6.01, 21.14], [4.33, 4.0, 21.91], [0.05, 4.0, 22.12], [6.56, 0.0, 22.31], [3.91, 0.0, 22.32], [0.62, 4.0, 24.35], [3.28, 4.0, 24.36], [3.34, 0.0, 24.55], [1.05, 0.0, 24.76], [0.01, 2.01, 25.53], [0.01, 5.99, 25.53], [4.2, 1.81, 25.67], [4.2, 6.19, 25.67], [0.91, 2.19, 27.78], [0.91, 5.82, 27.78], [3.29, 2.0, 27.9], [3.29, 6.01, 27.9], [4.33, 4.0, 28.7], [0.04, 4.0, 28.88], [6.56, 8.0, 29.09], [3.91, 0.0, 29.08], [0.64, 4.01, 31.09], [3.3, 4.0, 31.18], [3.36, 0.01, 31.31], [1.07, 0.0, 31.55], [6.56, 2.02, 32.25], [6.57, 6.0, 32.25], [4.2, 1.81, 32.43], [4.2, 6.21, 32.43], [4.1, 6.22, 61.7], [4.1, 1.79, 61.69], [6.33, 5.78, 60.56], [6.33, 2.21, 60.55], [1.27, 8.0, 60.48], [3.49, 8.0, 60.51], [4.02, 4.0, 60.16], [1.27, 4.0, 59.52], [4.53, 0.0, 58.51], [0.77, 0.0, 57.9], [0.24, 4.0, 57.54], [4.6, 4.0, 57.57], [3.4, 6.32, 56.85], [3.4, 1.69, 56.85], [0.9, 5.79, 56.42], [0.91, 2.21, 56.41], [4.19, 6.21, 54.27], [4.19, 1.79, 54.28], [0.12, 5.7, 53.84], [0.11, 2.31, 53.84], [1.33, 0.01, 53.09], [3.55, 0.0, 53.11], [3.96, 4.0, 52.84], [1.26, 4.0, 52.27], [4.56, 0.0, 51.12], [0.67, 0.0, 50.54], [0.26, 4.0, 50.29], [4.62, 4.01, 50.3], [3.4, 6.32, 49.55], [3.4, 1.69, 49.56], [0.9, 5.79, 49.12], [0.91, 2.21, 49.12], [4.19, 6.21, 46.98], [4.19, 1.79, 46.98], [0.12, 5.7, 46.54], [0.11, 2.31, 46.54], [1.33, 0.01, 45.79], [3.55, 0.0, 45.81], [3.96, 4.0, 45.55], [1.26, 4.0, 44.98], [4.56, 0.0, 43.83], [0.67, 0.0, 43.25], [0.26, 4.0, 42.99], [4.62, 4.01, 43.0], [3.4, 6.32, 42.25], [3.4, 1.69, 42.26], [0.9, 5.79, 41.82], [0.91, 2.21, 41.82], [4.19, 6.21, 39.68], [4.19, 1.79, 39.68], [0.12, 5.7, 39.24], [0.11, 2.31, 39.25], [1.33, 0.0, 38.48], [3.55, 0.0, 38.52], [4.11, 4.0, 38.27], [1.27, 4.0, 37.62], [4.65, 0.01, 36.58], [0.91, 7.99, 35.91], [0.19, 4.0, 35.68], [4.55, 4.01, 35.7], [3.35, 6.39, 35.05], [3.34, 1.63, 35.06], [0.87, 5.79, 34.48], [0.86, 2.2, 34.49]], "relaxed_positions_A": [[0.91, 2.2, 7.42], [0.91, 5.8, 7.43], [3.06, 2.07, 8.3], [3.06, 5.92, 8.29], [4.38, 4.0, 8.15], [0.09, 4.0, 8.56], [0.13, 0.01, 8.72], [3.99, 8.0, 8.86], [0.62, 4.0, 10.81], [3.29, 4.0, 10.69], [3.33, 8.0, 11.05], [1.05, 8.0, 11.24], [0.01, 2.01, 11.99], [0.01, 5.99, 11.99], [4.2, 1.81, 12.12], [4.2, 6.19, 12.12], [0.91, 2.19, 14.23], [0.91, 5.82, 14.23], [3.29, 1.99, 14.37], [3.29, 6.01, 14.37], [4.33, 4.0, 15.14], [0.05, 4.0, 15.35], [6.56, 0.0, 15.54], [3.91, 0.0, 15.55], [0.62, 4.0, 17.58], [3.28, 4.0, 17.59], [3.34, 0.0, 17.78], [1.05, 0.0, 17.99], [0.01, 2.01, 18.76], [0.01, 5.99, 18.76], [4.2, 1.81, 18.89], [4.2, 6.19, 18.89], [0.91, 2.19, 21.01], [0.91, 5.82, 21.01], [3.29, 1.99, 21.14], [3.29, 6.01, 21.14], [4.33, 4.0, 21.91], [0.05, 4.0, 22.12], [6.56, 0.0, 22.31], [3.91, 0.0, 22.32], [0.62, 4.0, 24.35], [3.28, 4.0, 24.36], [3.34, 0.0, 24.55], [1.05, 0.0, 24.76], [0.01, 2.01, 25.53], [0.01, 5.99, 25.53], [4.2, 1.81, 25.67], [4.2, 6.19, 25.67], [0.91, 2.19, 27.78], [0.91, 5.82, 27.78], [3.3, 2.0, 27.91], [3.3, 6.01, 27.91], [4.32, 4.0, 28.71], [0.05, 4.0, 28.89], [6.58, 8.0, 29.08], [3.92, 0.0, 29.08], [0.65, 4.0, 31.1], [3.32, 4.0, 31.19], [3.37, 0.0, 31.3], [1.06, 0.0, 31.55], [6.57, 2.01, 32.24], [6.57, 5.99, 32.23], [4.21, 1.8, 32.44], [4.21, 6.21, 32.44], [4.1, 6.22, 61.7], [4.1, 1.79, 61.7], [6.34, 5.78, 60.56], [6.33, 2.21, 60.56], [1.27, 8.0, 60.49], [3.49, 8.0, 60.52], [4.02, 4.0, 60.17], [1.27, 4.0, 59.53], [4.53, 0.0, 58.52], [0.77, 0.0, 57.91], [0.24, 4.0, 57.55], [4.6, 4.0, 57.58], [3.4, 6.32, 56.85], [3.4, 1.69, 56.86], [0.91, 5.79, 56.42], [0.91, 2.21, 56.42], [4.19, 6.21, 54.28], [4.19, 1.79, 54.29], [0.12, 5.7, 53.85], [0.11, 2.31, 53.85], [1.34, 0.0, 53.09], [3.55, 0.0, 53.11], [3.96, 4.0, 52.85], [1.26, 4.0, 52.28], [4.56, 0.0, 51.13], [0.67, 0.0, 50.55], [0.26, 4.0, 50.3], [4.62, 4.01, 50.31], [3.4, 6.32, 49.56], [3.4, 1.69, 49.57], [0.91, 5.79, 49.13], [0.91, 2.21, 49.12], [4.19, 6.21, 46.98], [4.19, 1.79, 46.99], [0.12, 5.7, 46.55], [0.11, 2.31, 46.55], [1.34, 0.0, 45.8], [3.55, 0.0, 45.82], [3.96, 4.0, 45.55], [1.26, 4.0, 44.98], [4.56, 0.0, 43.84], [0.67, 0.0, 43.26], [0.26, 4.0, 43.0], [4.62, 4.01, 43.01], [3.4, 6.32, 42.26], [3.4, 1.69, 42.27], [0.91, 5.79, 41.83], [0.91, 2.21, 41.83], [4.19, 6.21, 39.69], [4.19, 1.79, 39.69], [0.12, 5.7, 39.25], [0.11, 2.31, 39.26], [1.33, 0.0, 38.47], [3.55, 0.0, 38.52], [4.09, 4.0, 38.3], [1.27, 4.0, 37.64], [4.64, 0.01, 36.58], [0.89, 7.99, 35.89], [0.19, 4.0, 35.68], [4.55, 4.01, 35.73], [3.35, 6.39, 35.03], [3.35, 1.62, 35.03], [0.85, 5.8, 34.49], [0.84, 2.2, 34.49]], "largest_force_eV_per_A": 0.013}, "notes_on_the_results": {"warnings": ["In the joined cell, through much of the slab of Ag₃PSe₄, some distances between neighbours have changed by about 0.3 Å beyond any strain, so it may no longer have the structure that is named."]}, "run_times": ["structure search with the learned potential PET-MAD and D3 (128 atoms): 222 s on 16 vCPUs (AMD EPYC).", "r²SCAN+rVV10 potentials and edges of a bulk crystal in our DFT code, 2 runs (16 atoms): 11 to 12 s each on 16 vCPUs (AMD EPYC).", "HSE06 band edges of a bulk crystal in our DFT code, 2 runs (16 atoms): 12 to 16 s each on 16 vCPUs (AMD EPYC).", "r²SCAN+rVV10 relaxation of a slab in our DFT code, 3 runs (64 to 128 atoms): 165 to 376 s each on 16 vCPUs (AMD EPYC, Intel Xeon).", "r²SCAN+rVV10 single point of a slab in our DFT code, 3 runs (64 to 128 atoms): 73 to 316 s each on 16 vCPUs (AMD EPYC, Intel Xeon)."]}